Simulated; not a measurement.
{"formula": "FrBrCl2", "space_group": "R-3m", "property": "Bader charges", "method": {"name": "r²SCAN+rVV10, with Bader's analysis of the density", "program": "our DFT code", "known_error": "In our tests on over 100 crystals, our DFT code's and VASP's mean charges of an element differed by 0.01 e in the median, and by about 0.3 e at most, in perchlorates, where our DFT code's match a calculation with all the electrons."}, "notes": ["A Bader charge is not an oxidation state: in a salt it's usually smaller, and in an alloy it also counts how the atoms share the space.", "Our own script averages the atoms' charges, and gives any maximum of the density on a bond between two like atoms of a non-metal or metalloid to those atoms.", "The values leave out spin–orbit coupling.", "The remaining notes are on the crystal's structure and ground state.", "Nearly all the compounds of Fr from which the hull is built are copies of like elements' compounds, so a missing competing phase is likelier than usual.", "The gap of a halide in r²SCAN+rVV10 is typically 25 to 35% too narrow, by our tests."], "structure": {"cell": {"a": 6.23, "c": 11.828}, "sites": [["Fr", "3a", 0, 0, 0], ["Br", "3b", 0, 0, 0.5], ["Cl", "6c", 0, 0, 0.2965]], "relaxed_in": "r²SCAN+rVV10", "starting_structure": "a guess, made by putting other elements into another crystal's structure, with its cell estimated from like compounds, by learned potentials and a fit to DFT's volumes"}, "values": {"mean_charges_e": {"Fr": 0.89, "Br": 0.1, "Cl": -0.5}, "mean_basin_volumes_Å3": {"Fr": 40.4, "Br": 31.9, "Cl": 30.1}}, "ground_state": {"method": "r²SCAN+rVV10", "program": "our DFT code", "energy_above_hull_meV_per_atom": 0, "magnetic_order": "none"}, "run_times": {"this_property": ["Our DFT code, r²SCAN+rVV10 single point with Bader charges (4 atoms, 7×7×7 k-mesh): 6 s on 4 vCPUs (AMD EPYC)."]}}